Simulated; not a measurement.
{"series": "Local modes of B_Si–Mn_i in silicon, by charge", "what_changes": "the charge", "about": "These values are gathered from the members' own records, and the series may have further members that aren't given here. A pair of members is compared in the methods that have both. The methods disagree on it if two put it in opposite orders, each by more than any stated margin, and it's otherwise too close to tell if one is within that margin. Signs are counted likewise. A percentage is null where the mean size is within the margin. Agreement between methods doesn't show that they're right.", "quantities": [{"quantity": "the harmonic wavenumber of the highest local vibrational mode of the defect's light atoms and their neighbours, in cm⁻¹", "methods_and_checks": ["Plane-wave PAW DFT in VASP, by finite displacements, in cells of 64 to 224 sites. Each method relaxes the defect itself, on one fixed lattice. A mode counts as local only outside the host's phonon bands, so a defect with none may still vibrate faster than one whose mode lies in a gap between them. Another method's value is for the mode that is highest in r²SCAN, though it may not be that method's own highest. It's r²SCAN's value times their ratio, which may be from a smaller cell or fewer k-points. A small v is a vacancy. For modes of heavier atoms, r²SCAN passed a check against 45 measured lines in semiconductors, with none in an oxide. It found no mode for one. Its harmonic values of the rest were 2.0% off on average and 9% at worst, and its changes between defects in one host were 8% off, with the right sign in 269 of the 270 that were over 3%. HSE06 was about 2% off, and PBEsol and RPBE 3 to 4% too low."], "members": [{"member": "0", "note": "In r²SCAN it lies 26% above the host's phonon bands. The light atom with the largest share is B (87%), which is nearest to Si at 2.08 Å and Si at 2.13 Å.", "r²SCAN": 656.0, "HSE06": 671.0, "PBEsol": 649.0, "RPBE": 652.0}, {"member": "+1", "note": "In r²SCAN it lies 26% above the host's phonon bands. The light atom with the largest share is B (88%), which is nearest to Si at 2.09 Å and Si at 2.17 Å.", "r²SCAN": 654.0, "HSE06": 674.0, "PBEsol": 639.0, "RPBE": 648.0}], "agreement": {"margin": 10.0, "all methods": {"on_each_member's_sign": {"agree": 2, "disagree": 0}, "on_each_pair's_order": {"agree": 0, "disagree": 0, "too_close_to_tell": 1}}, "HSE06 against r²SCAN": {"on_each_member's_sign": {"agree": 2, "disagree": 0}, "on_each_pair's_order": {"agree": 0, "disagree": 0, "too_close_to_tell": 1}, "mean_difference": 17.5, "mean_absolute_difference_as_percent_of_the_mean_size": 2.7, "mean_absolute_difference_in_changes_between_members_as_percent_of_their_mean_size": null}, "PBEsol against r²SCAN": {"on_each_member's_sign": {"agree": 2, "disagree": 0}, "on_each_pair's_order": {"agree": 0, "disagree": 0, "too_close_to_tell": 1}, "mean_difference": -11.0, "mean_absolute_difference_as_percent_of_the_mean_size": 1.7, "mean_absolute_difference_in_changes_between_members_as_percent_of_their_mean_size": null}, "RPBE against r²SCAN": {"on_each_member's_sign": {"agree": 2, "disagree": 0}, "on_each_pair's_order": {"agree": 0, "disagree": 0, "too_close_to_tell": 1}, "mean_difference": -5.0, "mean_absolute_difference_as_percent_of_the_mean_size": 0.8, "mean_absolute_difference_in_changes_between_members_as_percent_of_their_mean_size": null}}}]}